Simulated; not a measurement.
{"property": "how strain changes a point defect's energies", "host": "wurtzite AlN", "formula": "AlN", "defect": "Ge on a site of Al paired with a vacancy of Al", "symbol": "Ge_Al–v_Al", "method": "Plane-wave PAW DFT, in a supercell of 300 sites with one k-point at Γ, Gaussian smearing of 0.01 eV and no symmetry, at 0 K and without vibrations, dispersion or spin–orbit coupling. Each charge starts from its own lowest site, structure and spin, which a search of many sites, rebonded shapes and random moves had found in r²SCAN and HSE06, without strain and with an older build. HSE06 relaxed the atoms to 0.005 eV/Å without strain, and to 0.01 at each strain of the series. DD-r²SCAN and r²SCAN each moved the atoms again, without strain. Each method has its own lattice and elastic constants, and its cutoff's middle is 510 eV in HSE06, 570 eV in DD-r²SCAN and 570 eV in r²SCAN. DD-r²SCAN is a dielectric-dependent global hybrid on r²SCAN, whose 23.6% of exact exchange is the inverse of r²SCAN's optical permittivity. G₀W₀ gives only the slope of the host's gap, on r²SCAN's orbitals and lattice and among 6×6×2 k-points, and warned that its gap or screening isn't converged. Each relaxed cell was searched for lower electronic states, with an open shell's net spin held. A strained one starts from the unstrained structure and magnetic order, so another form may come lower under strain. Dipoles come from the stress less the perfect supercell's, averaged over the defect's own symmetry. Charged formation energies have Kumagai and Oba's correction, with r²SCAN's static permittivity and its slope in the strain. Their dipoles take the band edge's own slope, in place of the program's estimated offset.", "known_error": "Against measurements, and as a share of their mean size, HSE06 missed the volumes of 12 dopants in Si, Ge, GaAs and diamond by 20% on average, the pressure shifts of 16 levels in Si, Ge, GaAs and InP by 19%, and the traceless dipoles of 6 defects in Si and diamond by 26%, with every clear sign right. Most of those levels' shifts are largely the band's own. No other host was checked, and so no oxide or nitride.", "definitions": "Strain and stress are positive in tension. The conventional cell's a lies along x and its b in the plane of x and y, and tensors are listed as xx, yy, zz, yz, xz and xy. The elastic dipole is minus the formation energy's slope in the strain, with the atoms' chemical potentials fixed. The relaxation volume is that energy's slope in the pressure, where 1 Å³ is 6.24 meV/GPa. It's the crystal's change of volume at a fixed number of sites. An atom's listed neighbours are only its nearest, and may leave out bonds that are over about a tenth longer. So these volumes and the series leave out the new site that a vacancy's atom may take elsewhere, which its formation volume and enthalpy would include. A charged defect's values depend on where its electrons go, and have the Fermi level tied to the valence band's top unless they name the conduction band. Where a strain splits either edge, dipoles and slopes take its mean, while the series takes the highest valence state and the lowest conduction one. Under biaxial strain the crystal is a film on the named plane with a free face, and under uniaxial stress a bar along the named direction with free sides, both by linear elasticity. Slopes are for the printed orientation under each equivalent plane or direction. The series takes at each sign the one that lowers the energy most, as if the defect could turn. Each charge is oriented and turned by itself, so the difference of two charges' printed slopes needn't be a level's. The values hold only for the printed form and its copies under the host's symmetry. Any form on an unlike site or along an unlike bond (basal instead of along c, or the reverse) wasn't strained, though it can lie close in energy and have slopes of the other sign.", "notes": ["By the search it can also take the charge +1 and +2, at which it wasn't strained."], "host_crystal": {"space_group": "P6_3mc", "a_b_c_Å": {"HSE06": [3.105, 3.105, 4.968], "DD-r²SCAN": [3.094, 3.094, 4.951], "r²SCAN": [3.107, 3.107, 4.979]}, "volume_per_atom_Å3": {"HSE06": 10.37, "DD-r²SCAN": 10.26, "r²SCAN": 10.41}, "bulk_modulus_GPa": {"HSE06": 212, "DD-r²SCAN": 220, "r²SCAN": 210}, "elastic_constants_in_HSE06_GPa": {"C11": 406, "C12": 140, "C13": 110, "C33": 381, "C44": 123, "C66": 133}, "band_gap_eV": {"HSE06": 5.62, "DD-r²SCAN": 6.79, "r²SCAN": 4.91}, "gap_under_pressure_meV_per_GPa": {"HSE06": 43.7, "DD-r²SCAN": 43.8, "r²SCAN": 42.1, "G₀W₀": 47.5}, "dipole_to_add_per_unit_charge_for_the_conduction_band_in_HSE06_eV": [12.2, 12.2, 4.4, 0.0, 0.0, 0.0]}, "states": [{"charge": 0, "net_spin_μB": 2, "structure_in_HSE06": {"point_group_within_0.04_Å": "1", "in_words": "One Ge has 4 N at 1.79 to 1.90 Å, and lies on a site of Al, which in the perfect crystal has 4 neighbours at a mean 1.89 Å. A site of Al, which in the perfect crystal has 4 neighbours at a mean 1.89 Å, is empty, with 4 N at 2.02 to 2.14 Å from its middle. The largest moments, in μB, are 0.69 on N, 0.67 on N and 0.15 on N.", "nearest_atoms_Å": ["Ge 0.78 0.45 -1.21", "N 0.92 0.55 0.58", "N -0.75 -0.43 -1.86", "N 2.31 -0.44 -1.88", "N 0.77 2.22 -1.88", "N -0.80 -2.38 0.61", "N -2.54 0.56 0.55", "N -0.79 -0.45 3.34"]}, "Bader_charges_and_volumes_in_HSE06": "Ge +2.12 e and 8.4 Å³; the perfect host's Al +2.48 e and 3.7 Å³; the perfect host's N -2.48 e and 17.0 Å³", "elastic_dipole_eV": {"HSE06": [5.5, 6.0, 4.1, -0.8, 0.0, 1.7], "DD-r²SCAN": [5.3, 6.3, 4.2, -0.7, 0.1, 1.6], "r²SCAN": [6.0, 4.4, 3.9, -0.5, -0.8, 1.4]}, "relaxation_volume_Å3": {"HSE06": 3.9, "DD-r²SCAN": 3.8, "r²SCAN": 3.6}, "slopes_of_the_formation_energy": {"meV_per_%_of_biaxial_strain": {"(0 0 1)": {"HSE06": -92, "DD-r²SCAN": -92, "r²SCAN": -82}}, "meV_per_%_of_strain_under_uniaxial_stress": {"[1 0 0]": {"HSE06": -29, "DD-r²SCAN": -26, "r²SCAN": -40}, "[1 1 0]": {"HSE06": -53, "DD-r²SCAN": -54, "r²SCAN": -40}, "[0 1 0]": {"HSE06": -16, "DD-r²SCAN": -18, "r²SCAN": -9}}}}, {"charge": -1, "net_spin_μB": 1, "structure_in_HSE06": {"point_group_within_0.04_Å": "m", "in_words": "One Ge has 4 N at 1.78 to 1.91 Å, and lies on a site of Al, which in the perfect crystal has 4 neighbours at a mean 1.89 Å. A site of Al, which in the perfect crystal has 4 neighbours at a mean 1.89 Å, is empty, with 4 N at 2.06 to 2.14 Å from its middle. The largest moments, in μB, are 0.68 on N.", "nearest_atoms_Å": ["Ge -0.77 0.45 -1.20", "N -0.96 0.55 0.57", "N 0.75 -0.43 -1.86", "N -2.31 -0.44 -1.88", "N -0.78 2.23 -1.88", "N 2.48 0.54 0.60", "N 0.77 -2.42 0.60", "N 0.77 -0.45 3.35"]}, "Bader_charges_and_volumes_in_HSE06": "Ge +2.12 e and 8.4 Å³", "elastic_dipole_eV": {"HSE06": [11.1, 11.2, -4.2, -0.2, 0.4, 0.1], "DD-r²SCAN": [11.1, 11.2, -4.4, -0.2, 0.4, 0.1], "r²SCAN": [10.6, 10.8, -4.7, -0.4, 0.6, 0.2]}, "relaxation_volume_Å3": {"HSE06": 4.1, "DD-r²SCAN": 3.9, "r²SCAN": 3.8}, "relaxation_volume_with_the_Fermi_level_at_the_conduction_band_Å3": {"HSE06": -2.9, "DD-r²SCAN": -3.2, "r²SCAN": -3.0}, "slopes_of_the_formation_energy": {"meV_per_%_of_biaxial_strain": {"(0 0 1)": {"HSE06": -247, "DD-r²SCAN": -248, "r²SCAN": -240}}, "meV_per_%_of_strain_under_uniaxial_stress": {"[1 0 0], [0 1 0]": {"HSE06": -87, "DD-r²SCAN": -88, "r²SCAN": -84}, "[1 1 0]": {"HSE06": -89, "DD-r²SCAN": -90, "r²SCAN": -89}}}}, {"charge": -2, "net_spin_μB": 0, "structure_in_HSE06": {"point_group_within_0.1_Å": "m", "in_words": "One Ge has 4 N at 1.78 to 1.91 Å, and lies on a site of Al, which in the perfect crystal has 4 neighbours at a mean 1.89 Å. A site of Al, which in the perfect crystal has 4 neighbours at a mean 1.89 Å, is empty, with 3 N at 2.09 to 2.11 Å and 1 N at 2.34 Å from its middle. The host's other largest moves are N by 0.44 Å.", "nearest_atoms_Å": ["Ge -0.77 0.45 -1.21", "N -0.96 0.56 0.55", "N 0.75 -0.43 -1.88", "N -2.32 -0.44 -1.89", "N -0.78 2.23 -1.89", "N 2.49 0.56 0.57", "N 0.77 -2.44 0.57", "N 0.77 -0.44 3.55"]}, "Bader_charges_and_volumes_in_HSE06": "Ge +2.12 e and 8.4 Å³", "elastic_dipole_eV": {"HSE06": [16.9, 17.0, -7.5, -0.1, 0.2, 0.1], "DD-r²SCAN": [17.0, 17.2, -7.9, -0.1, 0.2, 0.1], "r²SCAN": [16.3, 16.4, -8.0, -0.1, 0.2, 0.1]}, "relaxation_volume_Å3": {"HSE06": 5.9, "DD-r²SCAN": 5.6, "r²SCAN": 5.5}, "relaxation_volume_with_the_Fermi_level_at_the_conduction_band_Å3": {"HSE06": -8.1, "DD-r²SCAN": -8.5, "r²SCAN": -8.0}, "slopes_of_the_formation_energy": {"meV_per_%_of_biaxial_strain": {"(0 0 1)": {"HSE06": -382, "DD-r²SCAN": -386, "r²SCAN": -371}}, "meV_per_%_of_strain_under_uniaxial_stress": {"[1 0 0], [0 1 0]": {"HSE06": -135, "DD-r²SCAN": -137, "r²SCAN": -131}, "[1 1 0]": {"HSE06": -137, "DD-r²SCAN": -139, "r²SCAN": -134}}}}], "levels": [{"transition": "(0/-1)", "above_the_valence_band_eV": {"HSE06": 1.99, "DD-r²SCAN": 2.56, "r²SCAN": 1.54}, "growth_of_its_distance_from_the_valence_band_meV_per_GPa": {"HSE06": 1, "DD-r²SCAN": 1, "r²SCAN": 1}, "growth_of_its_distance_from_the_conduction_band_meV_per_GPa": {"HSE06": 43, "DD-r²SCAN": 43, "r²SCAN": 41}}, {"transition": "(-1/-2)", "above_the_valence_band_eV": {"HSE06": 2.42, "DD-r²SCAN": 3.01, "r²SCAN": 1.97}, "growth_of_its_distance_from_the_valence_band_meV_per_GPa": {"HSE06": 11, "DD-r²SCAN": 11, "r²SCAN": 11}, "growth_of_its_distance_from_the_conduction_band_meV_per_GPa": {"HSE06": 32, "DD-r²SCAN": 33, "r²SCAN": 31}}], "agreement_of_the_methods": "Each of the defect's volumes and slopes has 3 methods. Of the 18 that aren't close to zero, they agree on every sign, and their range is a median 5% of the largest size. They agree on the order of the charges' volumes.", "series_in_HSE06": {"hydrostatic_pressure": {"volume_change_%": [-1.5, 0.0, 1.5], "pressure_GPa": [3.27, 0.0, -3.08], "band_gap_eV": [5.761, 5.623, 5.485], "charge_0": {"change_in_formation_energy_meV": [70, 0, -83], "mean_distance_from_Ge_to_its_4_nearest_N_Å": [1.859, 1.867, 1.874], "mean_distance_from_an_empty_site_of_Al_to_its_neighbours_Å": [2.057, 2.087, 2.118]}, "charge_-1": {"change_in_formation_energy_meV": [72, 0, -86], "mean_distance_from_Ge_to_its_4_nearest_N_Å": [1.861, 1.868, 1.875], "mean_distance_from_an_empty_site_of_Al_to_its_neighbours_Å": [2.06, 2.09, 2.12]}, "charge_-2": {"change_in_formation_energy_meV": [107, 0, -120], "mean_distance_from_Ge_to_its_4_nearest_N_Å": [1.86, 1.867, 1.875], "mean_distance_from_an_empty_site_of_Al_to_its_neighbours_Å": [2.13, 2.158, 2.188]}, "(0/-1)_above_the_valence_band_eV": [1.993, 1.991, 1.989], "(-1/-2)_above_the_valence_band_eV": [2.456, 2.421, 2.386]}, "biaxial_strain_on_(0 0 1)": {"strain_%": [-2.0, -1.0, 0.0, 1.0, 2.0], "stress_GPa": [-10.51, -5.05, 0.0, 4.65, 8.92], "volume_change_per_unit_strain": 1.42, "band_gap_eV": [6.014, 5.84, 5.623, 5.405, 5.189], "rise_of_the_valence_top_beyond_its_mean_slope_meV": [28, -2, 0, -4, -15], "charge_0": {"change_in_formation_energy_meV": [128, 78, 0, -104, -230], "mean_distance_from_Ge_to_its_4_nearest_N_Å": [1.85, 1.858, 1.867, 1.875, 1.884], "mean_distance_from_an_empty_site_of_Al_to_its_neighbours_Å": [2.035, 2.061, 2.087, 2.114, 2.139]}, "charge_-1": {"change_in_formation_energy_meV": [420, 238, 0, -253, -518], "mean_distance_from_Ge_to_its_4_nearest_N_Å": [1.851, 1.859, 1.868, 1.876, 1.886], "mean_distance_from_an_empty_site_of_Al_to_its_neighbours_Å": [2.046, 2.067, 2.09, 2.114, 2.135]}, "charge_-2": {"change_in_formation_energy_meV": [643, 373, 0, -389, -787], "mean_distance_from_Ge_to_its_4_nearest_N_Å": [1.85, 1.859, 1.867, 1.876, 1.885], "mean_distance_from_an_empty_site_of_Al_to_its_neighbours_Å": [2.085, 2.121, 2.158, 2.19, 2.219]}, "(0/-1)_above_the_valence_band_eV": [2.283, 2.151, 1.991, 1.842, 1.703], "(-1/-2)_above_the_valence_band_eV": [2.644, 2.555, 2.421, 2.284, 2.152]}, "uniaxial_stress_along_[1 0 0]_unless_another_is_named": {"strain_%": [-1.0, 0.0, 1.0], "stress_GPa": [-3.53, 0.0, 3.35], "volume_change_per_unit_strain": 0.51, "band_gap_eV": [5.698, 5.623, 5.544], "charge_0": {"direction": ["[0 1 0]", null, "[1 1 0]"], "change_in_formation_energy_meV": [8, 0, -57], "mean_distance_from_Ge_to_its_4_nearest_N_Å": [1.863, 1.867, 1.87], "mean_distance_from_an_empty_site_of_Al_to_its_neighbours_Å": [2.076, 2.087, 2.095]}, "charge_-1": {"direction": ["[1 0 0]", null, "[1 1 0]"], "change_in_formation_energy_meV": [82, 0, -93], "mean_distance_from_Ge_to_its_4_nearest_N_Å": [1.865, 1.868, 1.871], "mean_distance_from_an_empty_site_of_Al_to_its_neighbours_Å": [2.082, 2.09, 2.098]}, "charge_-2": {"direction": ["[1 0 0]", null, "[1 1 0]"], "change_in_formation_energy_meV": [130, 0, -142], "mean_distance_from_Ge_to_its_4_nearest_N_Å": [1.864, 1.867, 1.871], "mean_distance_from_an_empty_site_of_Al_to_its_neighbours_Å": [2.146, 2.158, 2.17]}, "(0/-1)_above_the_valence_band_eV": [2.066, 1.991, 1.955], "(-1/-2)_above_the_valence_band_eV": [2.468, 2.421, 2.371]}}, "run_times": ["HSE06 relaxation and search for lower states of the perfect supercell, in the DFT code (300 atoms): 30 s on one H100.", "HSE06 relaxation and search for lower states, in the DFT code, 3 runs (299 atoms): 29 to 32 s each on one H200.", "HSE06 relaxations and searches for lower states under strain of the perfect supercell, in the DFT code, 5 runs (300 atoms): 50 to 97 s each on one H200.", "HSE06 relaxations and searches for lower states under strain, in the DFT code, 3 runs (299 atoms): 170 to 214 s each on one H200.", "DD-r²SCAN relaxation and search for lower states of the perfect supercell, in the DFT code (300 atoms): 43 s on one H200.", "DD-r²SCAN relaxation and search for lower states, in the DFT code, 3 runs (299 atoms): 39 to 42 s each on one H200.", "r²SCAN relaxation and search for lower states of the perfect supercell, in the DFT code (300 atoms): 66 s on 16 vCPUs (AMD EPYC).", "r²SCAN relaxation and search for lower states, in the DFT code, 3 runs (299 atoms): 223 to 266 s each on 16 vCPUs (AMD EPYC, Intel Xeon)."]}